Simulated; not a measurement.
{"property": "local vibrational modes of a defect", "host": "wurtzite AlN", "formula": "AlN", "defect": "a vacancy of N paired with an interstitial H", "symbol": "v_N–H_i", "charge": "0", "space_group_of_the_host": "P6_3mc", "series": ["Local modes of an interstitial H paired with another defect, in wurtzite AlN", "Local modes of v_N–H_i in wurtzite AlN, by charge", "Local modes of v_N–H_i(0) across hosts"], "method": "Every value is calculated by DFT, and not measured, in the plane-wave PAW program VASP 6.6.1, and is in the meta-GGA r²SCAN unless it's under another method's name. The cell has 72 sites, on the lattice of r²SCAN in our DFT code, with one mean-value k-point, a cutoff of 500 eV and the PAW files Al, H_GW and N_GW_new. Each run began with a rough one in PBEsol. The form and spin that it starts from were the lowest at this charge in HSE06, in a search of many sites, shapes and spins in our DFT code, on an earlier build, in which this charge is stable for some Fermi levels. That leaves out states whose carrier spreads into the host's bands. Such a search misses a lower form in about 4% of cases. r²SCAN relaxed that start, and moved the light atom (H#1) by ±0.02 Å along three axes. The other force constants began as the perfect supercell's in r²SCAN, with guessed springs for new bonds. Those that a local mode needs were then calculated, by further moves along it, until at least 95% of it lay along calculated moves. That analysis is by our own code. To compare methods, the screened hybrid HSE06 and the GGAs PBEsol and RPBE were each set to relax the defect in that cell, and to move it there along the highest of those modes, up to three (only the highest of a degenerate set), allowing for a small change in their shape. All keep that one lattice. Each method's own would change its values. A stretch's anharmonic levels solve Schrödinger's equation on r²SCAN's curve along that mode alone. That leaves out its coupling to bends, rotation and the neighbours' own motion, which matters most for H between two atoms or in a strong hydrogen bond. There is no dispersion term, spin–orbit coupling, temperature or zero-point expansion of the lattice.", "lab_check": "For modes of H, r²SCAN passed a check against 43 measured lines, mostly stretches, in Si, Ge, III–V and II–VI compounds and oxides. Taking the anharmonic fundamental where one is given, it was 3.3% off on average and 12% at worst, and its changes between defects in one host were 15% off, with the right sign in all 61 that were over 3%. Ten of those stretches have only a harmonic value, which was 5% too high on average. With the same anharmonic shifts, HSE06 was about 4% off (mostly too high), PBEsol 6% (mostly too low) and RPBE 3%. Over both H and heavier atoms, 45 isotope shifts were 4.6% off. Most of the measured lines were read in abstracts, reviews and tables, and no mode in a gap of the host's bands was among them.", "known_error": "In 95 defects in oxides, nitrides and other crystals with wide gaps, a cell of about twice this size changed local modes by 0.5% on average and 2.6% at most, but for one that relaxed otherwise. A 2×2×2 k-mesh changed those of about 120 defects by 0.2% on average and 3% at most. Harder PAW files at 950 eV changed 115 defects' modes by 0.5% on average and 7% at most. Moving every atom changed three defects' by at most 0.2%. A mode near a band's edge can count as local in one cell and not in another, and one can be missed if it's weakly localised, above all in a gap, or if it lies mostly on a displaced neighbour. Under 1,000 cm⁻¹ HSE06's values, which come from its forces, are now and then rough. ", "definitions": "A local mode here lies outside the perfect crystal's phonon bands (over 1% above their top, or in a gap and 2.5% clear of them), and has at least 30% of its kinetic energy on the light atoms and their neighbours. The defect's other atoms may have modes of their own, which are given apart, and only where they were calculated and lie over 2% above the bands. The point group is that of the atoms within about 3 Å of the defect, to 0.05 Å. Modes that it makes degenerate are given as one, at their mean, since the cell's shape and its k-points can split them, and can lower the point group too. Wavenumbers are harmonic unless they're called anharmonic, and are for each element's commonest isotope. Whether a mode shows in infrared absorption or Raman scattering isn't calculated. A light atom's force constants and own wavenumbers are with every other atom held, along its three principal axes, and aren't lines of a spectrum. Its quartiles are those of the wavenumbers among which its kinetic energy along that axis is shared once all atoms move. Inside the host's bands these are rough, since they rest mostly on the perfect crystal's force constants, and are no sharp lines. A small v is a vacancy.", "structure_in_r²SCAN": {"shape": "One H lies between the sites, with 2 Al at 1.63 Å. A 4-fold site of N is empty, 1.74 Å from the H.", "point_group": "Cs", "atoms_Å": {"H#1": "0.000 0.000 0.000", "Al#2": "1.175 -1.089 -0.319", "Al#3": "-0.358 1.562 -0.319"}, "largest_force_left_eV/Å": 0.004}, "electrons_in_r²SCAN": {"net_spin_μB": 0, "least_gap_within_one_spin_at_the_k_point_eV": 3.23, "energies_of_other_net_spins_above_it_unrelaxed_eV": {"2 μB": 2.55}}, "top_of_the_host's_phonon_bands_in_r²SCAN": "898 cm⁻¹, from the force constants of a perfect cell of 160 sites. Those lack the long-range field of the longest longitudinal optical waves, which may lie higher, or in a gap. Without that field a gap among the optical bands can also close, and a mode in it then isn't listed.", "local_modes": [{"r²SCAN_wavenumber_cm⁻¹": 2210, "degeneracy": 1, "lies": "146% above the host's phonon bands", "motion": "H#1 moves to and fro between Al#2 and Al#3, lengthening one distance as it shortens the other: an asymmetric stretch.", "shares_of_its_kinetic_energy": {"H#1": 0.98}, "moves_for_a_longest_of_1": {"H#1": "-0.50 0.87 0.00"}, "changes_of_bonds_with_those_moves": {"H#1–Al#2": 0.95, "H#1–Al#3": -0.95}, "direction_of_H#1's_move": "90° from the c axis", "isotopes_in_r²SCAN": [{"change": "D in place of H at H#1", "wavenumber_cm⁻¹": 1575, "shift_cm⁻¹": -634.2, "ratio_of_H's_to_D's": 1.403}], "anharmonic_in_r²SCAN": {"fundamental_cm⁻¹": "not given, as the stretch pulls on the neighbours too hard for one coordinate to describe it, which makes its harmonic value rough too", "change_in_Al#2–H#1_in_Å_and_energy_in_eV": ["-0.296 0.978", "-0.148 0.228", "0.000 0.000", "0.148 0.227", "0.296 0.975"]}, "by_method_cm⁻¹": {"r²SCAN": 2210, "HSE06": 2179, "PBEsol": 2109, "RPBE": 2158}, "methods'_range_as_%_of_their_mean": 4.7}, {"r²SCAN_wavenumber_cm⁻¹": 1150, "degeneracy": 1, "lies": "28% above the host's phonon bands", "motion": "H#1 moves across its bonds to Al#2 and Al#3: a bend, or wag.", "shares_of_its_kinetic_energy": {"H#1": 0.86}, "moves_for_a_longest_of_1": {"H#1": "-0.85 -0.49 -0.19"}, "changes_of_bonds_with_those_moves": {"H#1–Al#2": 0.27, "H#1–Al#3": 0.27}, "direction_of_H#1's_move": "79° from the c axis", "isotopes_in_r²SCAN": [{"change": "D in place of H at H#1", "no_value": "It then mixes with other modes, or no longer counts as local."}], "by_method_cm⁻¹": {"r²SCAN": 1150, "HSE06": 1141, "PBEsol": 1139, "RPBE": 1135}, "methods'_range_as_%_of_their_mean": 1.3}, {"r²SCAN_wavenumber_cm⁻¹": 1065, "degeneracy": 1, "lies": "19% above the host's phonon bands", "motion": "H#1 moves across its bonds to Al#2 and Al#3: a bend, or wag.", "shares_of_its_kinetic_energy": {"H#1": 0.83}, "moves_for_a_longest_of_1": {"H#1": "-0.14 -0.08 0.99"}, "changes_of_bonds_with_those_moves": {"H#1–Al#2": 0.27, "H#1–Al#3": 0.27}, "direction_of_H#1's_move": "9° from the c axis", "isotopes_in_r²SCAN": [{"change": "D in place of H at H#1", "no_value": "It then mixes with other modes, or no longer counts as local."}], "by_method_cm⁻¹": {"r²SCAN": 1065, "HSE06": 1055, "PBEsol": 1045, "RPBE": 1048}, "methods'_range_as_%_of_their_mean": 1.9}], "light_atoms_in_r²SCAN": [{"atom": "H#1", "neighbours_Å": {"Al#2": 1.633, "Al#3": 1.634}, "angle_between_them_°": 139, "principal_axes": [{"axis": "-0.50 0.87 0.00", "force_constant_eV/Å²": 17.8, "own_wavenumber_cm⁻¹": 2194, "quartiles_cm⁻¹": [2210, 2210, 2210]}, {"axis": "0.82 0.48 0.32", "force_constant_eV/Å²": 4.4, "own_wavenumber_cm⁻¹": 1090, "quartiles_cm⁻¹": [1150, 1150, 1150]}, {"axis": "-0.27 -0.16 0.95", "force_constant_eV/Å²": 3.74, "own_wavenumber_cm⁻¹": 1005, "quartiles_cm⁻¹": [1070, 1070, 1070]}], "harmonic_zero_point_energy_saved_by_D_meV": 77}], "bonds_by_method_Å": {"mean from H#1 to Al#2 and Al#3": {"r²SCAN": 1.633, "HSE06": 1.639, "PBEsol": 1.653, "RPBE": 1.64}}, "host_crystal": {"primitive_cell_Å": ["3.1071 0.0000 0.0000", "-1.5536 2.6908 0.0000", "0.0000 0.0000 4.9789"], "supercell_matrices": {"72 sites": [[-3, -1, -1], [3, 1, -1], [0, -3, 1]]}}, "run_times": ["r²SCAN relaxation, force constants and local modes, in VASP, in the small cell (72 atoms): 1,470 s on 16 vCPUs (AMD EPYC).", "HSE06 relaxation and displacements, in VASP, in the small cell (72 atoms): 663 s on 16 vCPUs (AMD EPYC).", "PBEsol relaxation and displacements, in VASP, in the small cell (72 atoms): 224 s on 16 vCPUs (AMD EPYC).", "RPBE relaxation and displacements, in VASP, in the small cell (72 atoms): 288 s on 16 vCPUs (AMD EPYC).", "r²SCAN single point at another spin, in VASP, in the small cell (72 atoms): 141 s on 16 vCPUs (Intel Xeon)."]}